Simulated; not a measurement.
{"material": "Pnma Ca₂Sn(001) on P4/nmm SrHCl(001)", "family": "junctions of semiconductors and insulators", "design": {"substrate": "SrHCl", "film": "Ca2Sn", "fit": 1}, "method": "One abrupt interface between two stoichiometric slabs in vacuum, at 0 K, with the film strained to the substrate. Indices are on the axes of each space group's standard setting. Each crystal was relaxed beforehand in r²SCAN+rVV10 in VASP. The learned potential PET-MAD ranked its faces and endings, and with D3 chose the arrangement, and but for magnetic metals and some other magnets set the film's thinning and inner displacements and each slab's far face, which DFT holds as they are. r²SCAN+rVV10 in our DFT code (PAW, 480 eV, dipole correction) relaxed up to 6 Å on each side of the interface, and the same atoms of each slab alone, for up to three pairs of endings. The values are those of the pair with the highest work of separation less the cost of its two cuts, which is the potential's less what the bare slabs gain in DFT. Band edges are those of the unstrained bulk crystals in HSE06, plus any spin–orbit shift from r²SCAN in VASP, lined up by the atoms' potentials in each slab's middle, and followed to the interface along any field there.", "check_against_measurements": {"summary": "The valence offsets were compared with published measurements on 103 pairs, whatever face was measured, and the conduction offsets on 40, many of them derived from measured gaps. They were 0.91 and 0.93 eV off (root mean square). Half of the valence offsets were within 0.38 eV, but 19 missed by over 1 eV, and the worst by 3.9 eV. Sorted afterwards, those with a face that is said to be made neutral by a partly filled plane, or with a warning of a field, did no better than predicting no change, and those with a gap of over 6 eV were about 1.2 eV off. The work and the dipole are unchecked. About a fifth of the library was added after this comparison: most of its magnets, ordered alloys and semimetals, every crystal of over 24 atoms, and those with Pr, Nd or a noble gas.", "properties": {"valence offset": {"bar": "missed, with a mean error in a change of 0.92 eV, against a bar of 0.35 and 1.76 for predicting no change", "least_change_taken_as_resolved": "0.95 eV"}, "conduction offset": {"bar": "missed, with a mean error in a change of 0.70 eV, against a bar of 0.35 and 1.42 for predicting no change", "least_change_taken_as_resolved": "0.95 eV"}}}, "warnings": ["Nothing tests how far the two crystals would react in time, or whether this interface could be grown. Other faces, endings or oxygen contents can give very different values."], "substrate": {"formula": "SrHCl", "space_group": "P4/nmm", "lattice_lengths_A": [4.085, 4.085, 6.942], "face": "(001)", "cells_in_the_ending": 1, "outer_planes_before_relaxing": "Cl, Sr at 1.0 Å, H₂ at 2.4 Å", "on_the_relaxed_bare_face": "each element's outermost atom lies at a depth of 0.0 Å for Cl, 1.1 Å for Sr and 2.5 Å for H", "hse06_gap_eV": 5.04, "r2scan_rvv10_gap_without_spin_orbit_coupling_eV": 4.34, "spin_orbit_coupling_included": true, "bare_ionisation_energy_eV": 6.93, "bare_electron_affinity_eV": 1.88}, "film": {"formula": "Ca2Sn", "space_group": "Pnma", "lattice_lengths_A": [7.907, 5.04, 9.531], "face": "(001)", "cells_in_the_ending": 1, "outer_planes_before_relaxing": "Ca, Sn at 0.7 Å, Ca at 1.1 Å, Ca at 2.4 Å", "on_the_relaxed_bare_face": "each element's outermost atom lies at a depth of 0.0 Å for Ca and 0.5 Å for Sn", "note": "The lattice lengths are the unstrained crystal's, and the bare levels the strained film's.", "hse06_gap_eV": 0.38, "r2scan_rvv10_gap_without_spin_orbit_coupling_eV": 0.31, "spin_orbit_coupling_included": true, "bare_ionisation_energy_eV": 2.78, "bare_electron_affinity_eV": 2.4}, "fit": "3 cells of Ca₂Sn(001) on 7 of SrHCl(001), with [1-10] along [120], in 116.8 Å² and 216 atoms; the film is strained by +1.7% and −3.9% in the plane and +1.3% along its normal", "values": {"valence_offset_eV": 4.43, "conduction_offset_eV": -0.24, "work_of_separation_J_per_m2": 0.44, "shortest_distance_across_A": 2.73, "interface_dipole_eV": 0.28, "alignment": "straddling (type I), with the lower conduction edge in Ca₂Sn and the higher valence edge in Ca₂Sn"}, "standard_errors": {}, "definitions": {"valence_offset_eV": "The film's valence edge less the substrate's.", "conduction_offset_eV": "The film's conduction edge less the substrate's.", "work_of_separation_J_per_m2": "The energy to part the interface into two relaxed slabs, with the film still strained.", "shortest_distance_across_A": "The shortest distance between an atom of the substrate and one of the film.", "interface_dipole_eV": "How far joining raises the film's levels against the substrate's, from where a common vacuum level puts them."}, "search": ["the learned potential PET-MAD, with D3's dispersion, relaxed 32 placings, and has a work of separation of 0.45 J/m² for this one", "SrHCl ends, before relaxing and in one cell of its face, in Cl, Sr at 1.0 Å, H₂ at 2.4 Å", "Ca₂Sn ends, before relaxing and in one cell of its face, in Ca, Sn at 0.7 Å, Ca at 1.1 Å, Ca at 2.4 Å"], "other_endings": [], "bonding": "shortest distance across 2.73 Å (Ca–Cl, the film's atom first); contacts within 1.17 times their covalent radii and 0.7 Å of both atoms' shortest: Ca–Cl 5.1 per nm² at 2.73–3.04 Å, Sn–Sr 1.7 per nm² at 3.84–3.87 Å", "structure": {"cell_A": [[4.085, 8.169, 0.0], [-12.254, 4.085, 0.0], [0.0, 0.0, 57.6]], "symbols": "Cl Sr H H Sr Cl Cl Sr H H Sr Cl Cl Sr H H Sr Cl Cl Sr H H Sr Cl Cl Sr H H Sr Cl Cl Sr H H Sr Cl Cl Sr H H Sr Cl Cl Sr H H Sr Cl Cl Sr H H Sr Cl Cl Sr H H Sr Cl Cl Sr H H Sr Cl Cl Sr H H Sr Cl Cl Sr H H Sr Cl Cl Sr H H Sr Cl Cl Sr H H Sr Cl Cl Sr H H Sr Cl Cl Sr H H Sr Cl Cl Sr H H Sr Cl Cl Sr H H Sr Cl Cl Sr H H Sr Cl Cl Sr H H Sr Cl Ca Sn Ca Ca Sn Ca Ca Sn Ca Ca Sn Ca Ca Sn Ca Ca Sn Ca Ca Sn Ca Ca Sn Ca Ca Sn Ca Ca Sn Ca Ca Sn Ca Ca Sn Ca Ca Sn Ca Ca Sn Ca Ca Sn Ca Ca Sn Ca Ca Sn Ca Ca Sn Ca Ca Sn Ca Ca Sn Ca Ca Sn Ca Ca Sn Ca Ca Sn Ca Ca Sn Ca Ca Sn Ca Ca Sn Ca Ca Sn Ca Ca Sn Ca Ca Sn Ca Ca Sn Ca", "substrate_atoms": 126, "positions_from_the_learned_potential_A": [[-6.12, 4.09, 7.02], [-8.17, 6.13, 8.13], [-8.17, 4.09, 9.54], [-6.13, 6.13, 9.54], [-6.13, 4.09, 10.93], [-8.17, 6.13, 11.99], [-6.13, 4.08, 14.04], [-8.17, 6.13, 15.08], [-8.17, 4.08, 16.48], [-6.13, 6.13, 16.48], [-6.13, 4.08, 17.89], [-8.17, 6.13, 18.93], [-6.13, 4.08, 20.98], [-8.12, 6.12, 21.96], [-8.16, 4.07, 23.42], [-6.16, 6.15, 23.44], [-6.07, 4.1, 24.75], [-8.17, 5.95, 25.95], [-6.12, 8.17, 7.02], [-8.17, 10.21, 8.13], [-8.17, 8.17, 9.54], [-6.13, 10.21, 9.54], [-6.13, 8.17, 10.93], [-8.17, 10.21, 11.99], [-6.13, 8.17, 14.04], [-8.17, 10.21, 15.08], [-8.17, 8.17, 16.48], [-6.13, 10.21, 16.48], [-6.13, 8.17, 17.89], [-8.17, 10.21, 18.93], [-6.13, 8.17, 20.98], [-8.16, 10.22, 22.01], [-8.11, 8.13, 23.4], [-6.13, 10.21, 23.49], [-6.14, 8.2, 24.99], [-8.39, 10.11, 25.79], [-2.04, 4.09, 7.02], [-4.08, 6.13, 8.13], [-4.08, 4.09, 9.54], [-2.04, 6.13, 9.54], [-2.04, 4.09, 10.93], [-4.08, 6.13, 11.99], [-2.04, 4.08, 14.04], [-4.08, 6.13, 15.08], [-4.08, 4.08, 16.48], [-2.04, 6.13, 16.48], [-2.04, 4.08, 17.89], [-4.08, 6.13, 18.93], [-2.04, 4.08, 20.98], [-4.1, 6.14, 22.05], [-4.03, 4.05, 23.43], [-1.98, 6.08, 23.41], [-2.07, 4.11, 24.95], [-4.03, 6.28, 25.63], [-2.04, 8.17, 7.02], [-4.08, 10.21, 8.13], [-4.08, 8.17, 9.54], [-6.13, 2.04, 9.54], [-2.04, 8.17, 10.93], [-4.08, 10.21, 11.99], [-2.04, 8.17, 14.04], [-4.08, 10.21, 15.08], [-4.08, 8.17, 16.48], [-6.13, 2.04, 16.48], [-2.04, 8.17, 17.89], [-4.08, 10.21, 18.93], [-2.04, 8.17, 20.98], [-4.11, 10.22, 21.95], [-4.14, 8.26, 23.38], [-6.15, 2.07, 23.35], [-2.09, 8.17, 24.6], [-3.95, 10.32, 26.06], [-10.21, 4.09, 7.02], [0.0, 2.05, 8.13], [0.0, 0.0, 9.54], [-10.21, 6.13, 9.54], [-10.21, 4.09, 10.93], [0.0, 2.04, 11.99], [-10.21, 4.08, 14.04], [0.0, 2.04, 15.08], [0.0, 0.0, 16.48], [-10.21, 6.13, 16.48], [-10.21, 4.08, 17.89], [0.0, 2.04, 18.93], [-10.21, 4.08, 20.98], [-0.04, 2.03, 21.98], [-0.02, 0.03, 23.49], [-10.19, 6.08, 23.34], [-10.19, 4.08, 24.76], [0.44, 2.23, 26.09], [2.04, 4.09, 7.02], [0.0, 6.13, 8.13], [0.0, 4.09, 9.54], [2.04, 6.13, 9.54], [2.04, 4.09, 10.93], [0.0, 6.13, 11.99], [2.04, 4.08, 14.04], [0.0, 6.13, 15.08], [0.0, 4.08, 16.48], [2.04, 6.13, 16.48], [2.04, 4.08, 17.89], [0.0, 6.13, 18.93], [2.04, 4.08, 20.98], [-0.01, 6.13, 21.95], [-0.07, 4.09, 23.44], [1.98, 6.18, 23.4], [-10.2, 8.15, 24.54], [-0.03, 6.0, 26.28], [2.04, 8.17, 7.02], [-4.08, 2.05, 8.13], [0.0, 8.17, 9.54], [-2.04, 2.04, 9.54], [2.04, 8.17, 10.93], [-4.08, 2.04, 11.99], [2.04, 8.17, 14.04], [-4.08, 2.04, 15.08], [0.0, 8.17, 16.48], [-2.04, 2.04, 16.48], [2.04, 8.17, 17.89], [-4.08, 2.04, 18.93], [2.04, 8.17, 20.98], [-4.05, 2.04, 22.0], [0.04, 8.11, 23.43], [-2.0, 2.05, 23.55], [2.05, 8.17, 24.96], [-4.22, 1.88, 25.74], [-8.68, 7.46, 50.58], [-8.81, 4.48, 50.02], [-4.69, 6.97, 49.89], [-10.95, 6.06, 48.38], [-6.83, 8.55, 48.05], [-7.31, 5.37, 47.32], [-3.89, 7.42, 46.07], [-10.22, 6.5, 45.36], [-7.46, 8.15, 44.94], [-8.22, 4.85, 43.59], [-5.46, 6.5, 43.16], [0.49, 1.5, 42.5], [-8.36, 7.63, 41.2], [-8.86, 4.46, 40.53], [-4.81, 6.89, 40.11], [-10.86, 6.11, 38.76], [-6.81, 8.54, 38.34], [-7.32, 5.37, 37.68], [-3.92, 7.41, 36.37], [-10.22, 6.5, 35.7], [-7.46, 8.15, 35.28], [-8.22, 4.85, 33.93], [-5.46, 6.5, 33.51], [0.48, 1.5, 32.79], [-8.36, 7.64, 31.53], [-8.9, 4.47, 30.82], [-4.68, 6.96, 30.49], [-11.09, 6.03, 28.87], [-6.8, 8.56, 28.89], [-7.07, 5.6, 28.47], [0.85, 7.46, 50.58], [0.72, 4.48, 50.02], [-7.41, 11.06, 49.89], [-1.42, 6.06, 48.38], [2.7, 8.55, 48.05], [2.22, 5.37, 47.32], [-6.61, 11.5, 46.07], [-0.69, 6.5, 45.36], [2.07, 8.15, 44.94], [1.31, 4.85, 43.59], [-8.19, 10.58, 43.16], [-2.23, 5.59, 42.5], [1.17, 7.63, 41.2], [0.67, 4.46, 40.53], [-7.54, 10.98, 40.11], [-1.33, 6.11, 38.76], [2.72, 8.54, 38.34], [2.21, 5.37, 37.68], [-6.64, 11.5, 36.37], [-0.69, 6.5, 35.7], [2.07, 8.15, 35.28], [1.31, 4.85, 33.93], [-8.19, 10.58, 33.51], [-2.25, 5.58, 32.8], [1.16, 7.62, 31.58], [0.69, 4.43, 30.82], [-7.48, 11.05, 30.5], [-1.33, 6.05, 28.95], [2.58, 8.5, 28.88], [2.56, 5.57, 28.3], [-5.96, 3.38, 50.58], [-2.0, 8.57, 50.02], [-1.97, 2.89, 49.89], [-4.14, 10.14, 48.38], [-4.11, 4.46, 48.05], [-0.51, 9.46, 47.32], [-1.17, 3.34, 46.07], [-3.41, 10.59, 45.36], [-4.74, 4.07, 44.94], [-1.41, 8.93, 43.59], [-2.74, 2.41, 43.16], [-4.96, 9.67, 42.5], [-5.64, 3.54, 41.2], [-2.06, 8.54, 40.53], [-2.09, 2.81, 40.11], [-4.05, 10.19, 38.76], [-4.09, 4.46, 38.34], [-0.51, 9.45, 37.68], [-1.19, 3.33, 36.37], [-3.41, 10.59, 35.7], [-4.74, 4.07, 35.28], [-1.41, 8.93, 33.93], [-2.74, 2.41, 33.51], [-4.98, 9.67, 32.76], [-5.63, 3.56, 31.54], [-2.04, 8.56, 30.84], [-2.03, 2.88, 30.5], [-4.17, 10.14, 28.9], [-4.1, 4.47, 28.82], [-4.31, 1.5, 28.44]], "relaxed_positions_A": [[-6.12, 4.09, 7.02], [-8.17, 6.13, 8.13], [-8.17, 4.09, 9.54], [-6.13, 6.13, 9.54], [-6.13, 4.09, 10.93], [-8.17, 6.13, 11.99], [-6.13, 4.08, 14.04], [-8.17, 6.13, 15.08], [-8.17, 4.08, 16.48], [-6.13, 6.13, 16.48], [-6.13, 4.08, 17.89], [-8.17, 6.13, 18.93], [-6.13, 4.08, 20.98], [-8.13, 6.11, 21.99], [-8.17, 4.06, 23.42], [-6.17, 6.13, 23.43], [-6.07, 4.08, 24.78], [-8.18, 5.97, 25.88], [-6.12, 8.17, 7.02], [-8.17, 10.21, 8.13], [-8.17, 8.17, 9.54], [-6.13, 10.21, 9.54], [-6.13, 8.17, 10.93], [-8.17, 10.21, 11.99], [-6.13, 8.17, 14.04], [-8.17, 10.21, 15.08], [-8.17, 8.17, 16.48], [-6.13, 10.21, 16.48], [-6.13, 8.17, 17.89], [-8.17, 10.21, 18.93], [-6.13, 8.17, 20.98], [-8.16, 10.22, 22.05], [-8.12, 8.12, 23.39], [-6.13, 10.2, 23.49], [-6.15, 8.19, 25.02], [-8.37, 10.12, 25.71], [-2.04, 4.09, 7.02], [-4.08, 6.13, 8.13], [-4.08, 4.09, 9.54], [-2.04, 6.13, 9.54], [-2.04, 4.09, 10.93], [-4.08, 6.13, 11.99], [-2.04, 4.08, 14.04], [-4.08, 6.13, 15.08], [-4.08, 4.08, 16.48], [-2.04, 6.13, 16.48], [-2.04, 4.08, 17.89], [-4.08, 6.13, 18.93], [-2.04, 4.08, 20.98], [-4.1, 6.13, 22.1], [-4.04, 4.04, 23.43], [-1.97, 6.07, 23.41], [-2.06, 4.08, 24.99], [-4.05, 6.24, 25.56], [-2.04, 8.17, 7.02], [-4.08, 10.21, 8.13], [-4.08, 8.17, 9.54], [-6.13, 2.04, 9.54], [-2.04, 8.17, 10.93], [-4.08, 10.21, 11.99], [-2.04, 8.17, 14.04], [-4.08, 10.21, 15.08], [-4.08, 8.17, 16.48], [-6.13, 2.04, 16.48], [-2.04, 8.17, 17.89], [-4.08, 10.21, 18.93], [-2.04, 8.17, 20.98], [-4.11, 10.22, 21.98], [-4.13, 8.26, 23.38], [-6.15, 2.06, 23.36], [-2.08, 8.15, 24.64], [-3.95, 10.29, 26.02], [-10.21, 4.09, 7.02], [0.0, 2.05, 8.13], [0.0, 0.0, 9.54], [-10.21, 6.13, 9.54], [-10.21, 4.09, 10.93], [0.0, 2.04, 11.99], [-10.21, 4.08, 14.04], [0.0, 2.04, 15.08], [0.0, 0.0, 16.48], [-10.21, 6.13, 16.48], [-10.21, 4.08, 17.89], [0.0, 2.04, 18.93], [-10.21, 4.08, 20.98], [-0.03, 2.03, 22.01], [-0.01, 0.03, 23.48], [-10.19, 6.07, 23.36], [-10.21, 4.06, 24.81], [0.37, 2.22, 26.01], [2.04, 4.09, 7.02], [0.0, 6.13, 8.13], [0.0, 4.09, 9.54], [2.04, 6.13, 9.54], [2.04, 4.09, 10.93], [0.0, 6.13, 11.99], [2.04, 4.08, 14.04], [0.0, 6.13, 15.08], [0.0, 4.08, 16.48], [2.04, 6.13, 16.48], [2.04, 4.08, 17.89], [0.0, 6.13, 18.93], [2.04, 4.08, 20.98], [-0.01, 6.12, 21.97], [-0.05, 4.09, 23.43], [1.98, 6.16, 23.39], [-10.2, 8.15, 24.57], [-0.04, 6.06, 26.17], [2.04, 8.17, 7.02], [-4.08, 2.05, 8.13], [0.0, 8.17, 9.54], [-2.04, 2.04, 9.54], [2.04, 8.17, 10.93], [-4.08, 2.04, 11.99], [2.04, 8.17, 14.04], [-4.08, 2.04, 15.08], [0.0, 8.17, 16.48], [-2.04, 2.04, 16.48], [2.04, 8.17, 17.89], [-4.08, 2.04, 18.93], [2.04, 8.17, 20.98], [-4.05, 2.03, 22.04], [0.03, 8.11, 23.41], [-2.0, 2.04, 23.54], [2.05, 8.18, 24.98], [-4.21, 1.89, 25.69], [-8.69, 7.5, 50.52], [-8.82, 4.52, 49.96], [-4.7, 7.01, 49.83], [-10.96, 6.09, 48.32], [-6.84, 8.58, 47.99], [-7.32, 5.41, 47.26], [-3.9, 7.46, 46.01], [-10.23, 6.54, 45.3], [-7.47, 8.19, 44.88], [-8.23, 4.89, 43.53], [-5.47, 6.54, 43.1], [0.48, 1.54, 42.44], [-8.37, 7.66, 41.14], [-8.87, 4.49, 40.47], [-4.82, 6.93, 40.05], [-10.87, 6.15, 38.7], [-6.82, 8.58, 38.28], [-7.33, 5.41, 37.62], [-3.93, 7.45, 36.31], [-10.23, 6.54, 35.64], [-7.47, 8.19, 35.22], [-8.23, 4.89, 33.87], [-5.47, 6.54, 33.45], [0.47, 1.55, 32.8], [-8.35, 7.69, 31.49], [-8.88, 4.52, 30.77], [-4.67, 7.01, 30.45], [-11.08, 6.09, 28.86], [-6.79, 8.61, 28.81], [-7.07, 5.64, 28.43], [0.84, 7.5, 50.52], [0.71, 4.52, 49.96], [-7.42, 11.09, 49.83], [-1.43, 6.09, 48.32], [2.69, 8.58, 47.99], [2.21, 5.41, 47.26], [-6.62, 11.54, 46.01], [-0.7, 6.54, 45.3], [2.06, 8.19, 44.88], [1.3, 4.89, 43.53], [-8.2, 10.62, 43.1], [-2.24, 5.63, 42.44], [1.16, 7.66, 41.14], [0.66, 4.49, 40.47], [-7.55, 11.01, 40.05], [-1.34, 6.15, 38.7], [2.71, 8.58, 38.28], [2.2, 5.41, 37.62], [-6.65, 11.53, 36.31], [-0.7, 6.54, 35.64], [2.06, 8.19, 35.22], [1.3, 4.89, 33.87], [-8.2, 10.62, 33.45], [-2.26, 5.62, 32.81], [1.17, 7.66, 31.52], [0.71, 4.46, 30.78], [-7.47, 11.11, 30.45], [-1.3, 6.09, 28.94], [2.57, 8.54, 28.77], [2.56, 5.59, 28.29], [-5.97, 3.42, 50.52], [-2.01, 8.61, 49.96], [-1.98, 2.92, 49.83], [-4.15, 10.18, 48.32], [-4.12, 4.5, 47.99], [-0.52, 9.49, 47.26], [-1.18, 3.37, 46.01], [-3.42, 10.62, 45.3], [-4.75, 4.1, 44.88], [-1.42, 8.97, 43.53], [-2.75, 2.45, 43.1], [-4.97, 9.71, 42.44], [-5.65, 3.58, 41.14], [-2.07, 8.58, 40.47], [-2.1, 2.85, 40.05], [-4.07, 10.23, 38.7], [-4.1, 4.5, 38.28], [-0.52, 9.49, 37.62], [-1.2, 3.37, 36.31], [-3.42, 10.62, 35.64], [-4.75, 4.1, 35.22], [-1.42, 8.97, 33.87], [-2.75, 2.45, 33.45], [-5.0, 9.71, 32.77], [-5.63, 3.6, 31.51], [-2.02, 8.59, 30.78], [-2.02, 2.92, 30.45], [-4.13, 10.2, 28.91], [-4.12, 4.53, 28.75], [-4.32, 1.54, 28.4]], "largest_force_eV_per_A": 0.016}, "run_times": ["structure search with the learned potential PET-MAD and D3 (216 atoms): 221 s on 16 vCPUs (AMD EPYC).", "r²SCAN+rVV10 potentials and edges of a bulk crystal in our DFT code, 2 runs (6 to 12 atoms): 6 to 7 s each on 16 vCPUs (AMD EPYC).", "HSE06 band edges of a bulk crystal in our DFT code, 2 runs (6 to 12 atoms): 13 to 14 s each on 16 vCPUs (AMD EPYC, Intel Xeon).", "r²SCAN+rVV10 relaxation of a slab in our DFT code, 3 runs (90 to 216 atoms): 101 to 1,048 s each on 16 vCPUs (Intel Xeon).", "r²SCAN+rVV10 single point of a slab in our DFT code (216 atoms): 338 s on 60 vCPUs (Intel Xeon).", "r²SCAN+rVV10 single point of a slab in our DFT code, 2 runs (90 to 126 atoms): 71 to 128 s each on 16 vCPUs (Intel Xeon)."]}